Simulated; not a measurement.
{"formula": "BaPdAl3", "space_group": "Cmcm", "property": "Bader charges", "method": {"name": "r²SCAN, with Bader's analysis of the density", "program": "our DFT code", "known_error": "In our tests on over 100 crystals, our DFT code's and VASP's mean charges of an element differed by 0.01 e in the median, and by about 0.3 e at most, in perchlorates, where our DFT code's match a calculation with all the electrons."}, "notes": ["Sites are numbered by element in the order of the structure's list, and are given only where an element's atoms differ by 0.05 e or more.", "A Bader charge is not an oxidation state: in a salt it's usually smaller, and in an alloy it also counts how the atoms share the space.", "Our own script averages the atoms' charges, and gives any maximum of the density on a bond between two like atoms of a non-metal or metalloid to those atoms.", "Electrons between the atoms, as in an electride, count as an atom's unless the density has a maximum there."], "values": {"mean_charges_e": {"Ba": 1.16, "Pd": -2.11, "Al": 0.31}, "charges_of_unlike_sites_e": {"Al1": -0.26, "Al2": 0.6}, "mean_basin_volumes_Å3": {"Ba": 25.5, "Pd": 31.2, "Al": 18.3}}, "structure": {"cell": {"a": 6.551, "b": 10.987, "c": 6.203}, "sites": [["Ba", "4c", 0, 0.2385, 0.25], ["Pd", "4c", 0, 0.8939, 0.25], ["Al", "4c", 0, 0.6518, 0.25], ["Al", "8e", 0.2645, 0, 0]], "relaxed_in": "r²SCAN", "starting_structure": "a guess, made by putting other elements into a known structure and scaling its cell"}, "ground_state": {"method": "r²SCAN", "program": "our DFT code", "energy_above_hull_meV_per_atom": 67, "magnetic_order": "none"}, "run_times": {"this_property": ["Our DFT code, r²SCAN single point with Bader charges (10 atoms, 384 k-points): 29 s on 4 vCPUs (AMD EPYC)."]}}